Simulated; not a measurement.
{"series": "Selective deposition: MoCl₅ [molybdenum pentachloride] on a layer of BuCN [pentanenitrile] on each surface", "what_changes": "the surface", "about": "These values are gathered from the members' own records, and the series may have further members that aren't given here. A pair of members is compared in the methods that have both. The methods disagree on it if two put it in opposite orders, each by more than any stated margin, and it's otherwise too close to tell if one is within that margin. Signs are counted likewise. A percentage is null where the mean size is within the margin. Agreement between methods doesn't show that they're right.", "quantities": [{"quantity": "the whole precursor's adsorption energy on the full layer, in eV", "methods_and_checks": ["Plane-wave PAW DFT on slabs in the DFT code. Learned potentials proposed the structures, r²SCAN+rVV10 converged them, and any other method is a single point on those. Energies have no zero-point terms. Each member has the fastest of its searched reactions, by transition-state theory at 250 °C and 10 Pa, so the sort can change along the series. A product can fall back until its by-product leaves, or until a further step uses it up, which is assumed to take a second. An H atom that splits off an arriving molecule on a metal is assumed not to return. The layer is one packing in a small periodic cell, on an ideal slab, and a missing molecule repeats in every cell. A real layer has a range of gaps, and boundaries and dirt, and can spread aside to make room. A co-reactant can also change it, as by hydrolysing a silane's remaining ligands. So these numbers don't say whether a real film grows. No barrier in a layer has been checked against a measurement. Forty cases on layers were searched again, from another seed and with twice the effort. In r²SCAN+rVV10, 76 bound states moved by 0.06 eV on average (5% of the binding), and three were lower by 0.2 to 0.9 eV. 126 reactions' tops moved by 0.15 eV (13% of their mean distance from the gas's level): 12 were lower by 0.2 to 1.3 eV, and 14 higher by 0.2 to 1.0. So the fastest rate at 250 °C moved over a hundredfold on 17 of 75 faces. Both searches share their potentials and their rules for sites, and can miss the same path. These are calculated steps on ideal slabs, and no forecast of whether or where a film grows, even where the methods agree. A rule that we built on such steps called 22 of 50 published cases of selective deposition rightly (44%), where always saying “no selectivity” gets 25."], "members": [{"member": "bare Mo(110)", "r²SCAN+rVV10": -2.62, "rev-vdW-DF2": -1.9, "optB88-vdW": -2.08}, {"member": "bare TiN(100)", "r²SCAN+rVV10": -3.78, "rev-vdW-DF2": -2.89, "optB88-vdW": -3.23}, {"member": "bare W(110)", "r²SCAN+rVV10": -2.1, "rev-vdW-DF2": -1.54, "optB88-vdW": -1.75}], "agreement": {"margin": 0.1, "all methods": {"on_each_member's_sign": {"agree": 3, "disagree": 0}, "on_each_pair's_order": {"agree": 3, "disagree": 0}}, "rev-vdW-DF2 against r²SCAN+rVV10": {"on_each_member's_sign": {"agree": 3, "disagree": 0}, "on_each_pair's_order": {"agree": 3, "disagree": 0}, "mean_difference": 0.723, "mean_absolute_difference_as_percent_of_the_mean_size": 25.5, "mean_absolute_difference_in_changes_between_members_as_percent_of_their_mean_size": 19.6}, "optB88-vdW against r²SCAN+rVV10": {"on_each_member's_sign": {"agree": 3, "disagree": 0}, "on_each_pair's_order": {"agree": 3, "disagree": 0}, "mean_difference": 0.48, "mean_absolute_difference_as_percent_of_the_mean_size": 16.9, "mean_absolute_difference_in_changes_between_members_as_percent_of_their_mean_size": 11.9}}}, {"quantity": "the whole precursor's adsorption energy on the layer with one molecule missing, in eV", "methods_and_checks": ["Plane-wave PAW DFT on slabs in the DFT code. Learned potentials proposed the structures, r²SCAN+rVV10 converged them, and any other method is a single point on those. Energies have no zero-point terms. Each member has the fastest of its searched reactions, by transition-state theory at 250 °C and 10 Pa, so the sort can change along the series. A product can fall back until its by-product leaves, or until a further step uses it up, which is assumed to take a second. An H atom that splits off an arriving molecule on a metal is assumed not to return. The layer is one packing in a small periodic cell, on an ideal slab, and a missing molecule repeats in every cell. A real layer has a range of gaps, and boundaries and dirt, and can spread aside to make room. A co-reactant can also change it, as by hydrolysing a silane's remaining ligands. So these numbers don't say whether a real film grows. No barrier in a layer has been checked against a measurement. Forty cases on layers were searched again, from another seed and with twice the effort. In r²SCAN+rVV10, 76 bound states moved by 0.06 eV on average (5% of the binding), and three were lower by 0.2 to 0.9 eV. 126 reactions' tops moved by 0.15 eV (13% of their mean distance from the gas's level): 12 were lower by 0.2 to 1.3 eV, and 14 higher by 0.2 to 1.0. So the fastest rate at 250 °C moved over a hundredfold on 17 of 75 faces. Both searches share their potentials and their rules for sites, and can miss the same path. These are calculated steps on ideal slabs, and no forecast of whether or where a film grows, even where the methods agree. A rule that we built on such steps called 22 of 50 published cases of selective deposition rightly (44%), where always saying “no selectivity” gets 25."], "members": [{"member": "bare Mo(110)", "r²SCAN+rVV10": -6.13, "rev-vdW-DF2": -5.54, "optB88-vdW": -5.46}, {"member": "bare TiN(100)", "r²SCAN+rVV10": -5.62, "rev-vdW-DF2": -4.82, "optB88-vdW": -5.03}, {"member": "bare W(110)", "r²SCAN+rVV10": -4.79, "rev-vdW-DF2": -4.36, "optB88-vdW": -4.27}], "agreement": {"margin": 0.1, "all methods": {"on_each_member's_sign": {"agree": 3, "disagree": 0}, "on_each_pair's_order": {"agree": 3, "disagree": 0}}, "rev-vdW-DF2 against r²SCAN+rVV10": {"on_each_member's_sign": {"agree": 3, "disagree": 0}, "on_each_pair's_order": {"agree": 3, "disagree": 0}, "mean_difference": 0.607, "mean_absolute_difference_as_percent_of_the_mean_size": 11.0, "mean_absolute_difference_in_changes_between_members_as_percent_of_their_mean_size": 27.6}, "optB88-vdW against r²SCAN+rVV10": {"on_each_member's_sign": {"agree": 3, "disagree": 0}, "on_each_pair's_order": {"agree": 3, "disagree": 0}, "mean_difference": 0.593, "mean_absolute_difference_as_percent_of_the_mean_size": 10.8, "mean_absolute_difference_in_changes_between_members_as_percent_of_their_mean_size": 11.2}}}, {"quantity": "the energy of the fastest reaction's top on the layer with one molecule missing, from the reactants, in eV", "methods_and_checks": ["Plane-wave PAW DFT on slabs in the DFT code. Learned potentials proposed the structures, r²SCAN+rVV10 converged them, and any other method is a single point on those. Energies have no zero-point terms. Each member has the fastest of its searched reactions, by transition-state theory at 250 °C and 10 Pa, so the sort can change along the series. A product can fall back until its by-product leaves, or until a further step uses it up, which is assumed to take a second. An H atom that splits off an arriving molecule on a metal is assumed not to return. The layer is one packing in a small periodic cell, on an ideal slab, and a missing molecule repeats in every cell. A real layer has a range of gaps, and boundaries and dirt, and can spread aside to make room. A co-reactant can also change it, as by hydrolysing a silane's remaining ligands. So these numbers don't say whether a real film grows. No barrier in a layer has been checked against a measurement. Forty cases on layers were searched again, from another seed and with twice the effort. In r²SCAN+rVV10, 76 bound states moved by 0.06 eV on average (5% of the binding), and three were lower by 0.2 to 0.9 eV. 126 reactions' tops moved by 0.15 eV (13% of their mean distance from the gas's level): 12 were lower by 0.2 to 1.3 eV, and 14 higher by 0.2 to 1.0. So the fastest rate at 250 °C moved over a hundredfold on 17 of 75 faces. Both searches share their potentials and their rules for sites, and can miss the same path. These are calculated steps on ideal slabs, and no forecast of whether or where a film grows, even where the methods agree. A rule that we built on such steps called 22 of 50 published cases of selective deposition rightly (44%), where always saying “no selectivity” gets 25."], "members": [{"member": "bare Mo(110)", "note": "MoCl₅ → MoCl₄* + Cl*.", "r²SCAN+rVV10": -5.97, "rev-vdW-DF2": -5.36, "optB88-vdW": -5.29}, {"member": "bare TiN(100)", "note": "MoCl₅ → MoCl₄* + Cl*.", "r²SCAN+rVV10": -5.17, "rev-vdW-DF2": -4.37, "optB88-vdW": -4.65}, {"member": "bare W(110)", "note": "MoCl₅ → its products* (Mo–Cl parted). It's taken to have no barrier, which DFT didn't test."}], "agreement": {"margin": 0.1, "all methods": {"on_each_member's_sign": {"agree": 2, "disagree": 0}, "on_each_pair's_order": {"agree": 1, "disagree": 0}}, "rev-vdW-DF2 against r²SCAN+rVV10": {"on_each_member's_sign": {"agree": 2, "disagree": 0}, "on_each_pair's_order": {"agree": 1, "disagree": 0}, "mean_difference": 0.705, "mean_absolute_difference_as_percent_of_the_mean_size": 12.7, "mean_absolute_difference_in_changes_between_members_as_percent_of_their_mean_size": 23.8}, "optB88-vdW against r²SCAN+rVV10": {"on_each_member's_sign": {"agree": 2, "disagree": 0}, "on_each_pair's_order": {"agree": 1, "disagree": 0}, "mean_difference": 0.6, "mean_absolute_difference_as_percent_of_the_mean_size": 10.8, "mean_absolute_difference_in_changes_between_members_as_percent_of_their_mean_size": 20.0}}}]}